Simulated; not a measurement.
{"property": "nucleation of a metal on a surface: a small cluster, flat against heaped", "metal": "Re", "atoms": 3, "substrate": "Ag(111)", "series": ["Re clusters on Ag(111), by the number of atoms", "Clusters of 3 atoms on Ag(111), by the metal", "Clusters of 3 Re atoms, by the substrate"], "slab": "The slab was cut from the bulk crystal, and its lowest 32 atoms are held. Its cell has 64 atoms.", "method": "Plane-wave PAW DFT, with a dipole correction, a 3×3 k-mesh and 0.15 eV of Gaussian smearing, from which the energies are extrapolated to none. r²SCAN+rVV10 (cutoff 450 eV) chose the structures. RPBE (420 eV) and PBEsol (420 eV) relaxed those again wherever they give a value, with no wider search. Each of these has its own lattice constant. In the DFT code each final energy had a search for lower electronic states with collinear spins, which doesn't try every magnetic order. There is no spin–orbit, zero-point or thermal term, and no vibrations were calculated. The free atom is in each method's lowest state, which needn't be the real atom's.", "search": "The learned potentials PET-MAD-S v1.6.0 and PET-OMat-S v1.0.0 (with D3) relaxed 200 random, grown and altered starts, and any that split or came within 4.3 Å of its periodic image was dropped. r²SCAN+rVV10 at 450 eV on a 2×2 k-mesh shifted off Γ began to relax 7 of their low structures, and went on with 2, of which 2 had the full settings. A potential also chose some of the relaxations' steps, but every structure here ends on DFT's own forces (at most 0.06 eV/Å, or 0.08 in the other relaxed methods).", "definitions": "A cluster is heaped if an atom sits on top of others, or stands over 1.2 Å above one and clearly further from the slab, so an upright one counts. Any other is called flat, and can be tilted, puckered or even three-dimensional. Either may be a saddle. One under which a bond of the slab has parted counts apart, as reacted. Reactions, alloying and defects weren't searched for. But for their difference, the energies are of the lower of flat and heaped, and a positive binding is a gain.", "known_errors": "This method missed our own marks against measurements. In r²SCAN+rVV10, dimers' binding on metals had a median error of 47% (0.09 eV; always guessing the measured median gives 34%), too strong in 6 of 14, with the right sign in 10 of 11 changes over 0.1 eV. Lone atoms' binding, nearly all on metals, had a median error of 26% (0.53 eV; always guessing the measured median gives 15%), too strong in 21 of 26, with the right sign in 48 of 62 changes over 0.1 eV. Whether the flat cluster of six is the lower gave the observed wetting in 50 of 59 pairs, and wrongly said 'wets' in 9 and 'does not wet' in 0, while guessing that metals alone are wetted gets 50. No nitride, silica or passivated face was among these. A search of twice the effort from another seed, on 25 random pairs of this sort, ended over 0.1 eV lower for 8 of 129 structures and as much higher for 1 (by at most 1.2 eV, or 11% of that one's binding against free atoms). It found 6 forms that the first hadn't, and missed 3. With a denser mesh (and a metal one layer thicker) or a wider sheet, the binding per atom of 12 clusters of four against free atoms moved by at most 0.09 eV (2%). Heaped less flat moved by at most 0.11 eV (10% of its mean size), but for one case whose new search missed the lowest heap, by 2.0 eV.", "energies_eV": {"binding per atom, against lone adatoms": {"r²SCAN+rVV10": 2.08, "RPBE": 2.19, "PBEsol": 2.6}, "binding of the last atom, against a lone adatom": {"r²SCAN+rVV10": 3.57, "RPBE": 3.59, "PBEsol": 4.12}, "energy per atom over the bulk metal": {"r²SCAN+rVV10": 3.66, "RPBE": 3.42, "PBEsol": 3.71}, "binding per atom, against free atoms": {"r²SCAN+rVV10": 4.3, "RPBE": 3.63, "PBEsol": 5.08}}, "agreement_on_the_sign": {"binding per atom, against lone adatoms": "all 3 methods agree"}, "forms_not_found": {"heaped": "Of the heaped structures that r²SCAN+rVV10 followed, 1 became flat."}, "structures_in_r²SCAN+rVV10": {"surface_cell_ang": [[11.53, 0.0], [5.77, 9.99]], "flat": {"shape": "planar", "raised_atoms": 0, "distances_between_neighbours_ang": [2.31, 2.31, 2.32], "each_atom's_nearest_in_the_slab_ang": ["Ag 2.72, Ag 2.79, Ag 3.03, Ag 3.05", "Ag 2.72, Ag 2.79, Ag 3.04, Ag 3.05", "Ag 2.72, Ag 2.79, Ag 3.03, Ag 3.05"], "heights_over_the_clean_slab's_highest_atom_but_H_ang": [2.11, 2.11, 2.11], "largest_move_of_a_slab_atom_but_H_ang": 0.34, "bader_charge_e": 0.29, "atoms'_Hirshfeld_moments_muB": [1.1, 1.1, 1.1], "moment_of_the_cell_muB": 3.8, "work_function_eV": 4.5, "binding_within_the_cluster_lifted_off_and_frozen_eV": 6.52, "binding_of_that_frozen_cluster_to_the_slab_eV": 6.37, "distance_to_its_periodic_image_ang": 9.6, "atoms_from_its_middle_ang": ["Re 1.34 0.01 0.00", "Re -0.66 -1.16 0.00", "Re -0.68 1.15 0.00"], "nearest_slab_atoms_ang": ["Ag -1.51 -2.59 -2.15", "Ag -1.49 2.60 -2.15", "Ag 3.00 -0.01 -2.15", "Ag 0.00 0.00 -2.45", "Ag -2.80 0.00 -1.83", "Ag 1.41 2.43 -1.82", "Ag 1.41 -2.43 -1.83"]}}, "lone_adatom": {"binding_against_the_free_atom_eV": {"r²SCAN+rVV10": 2.22, "RPBE": 1.44, "PBEsol": 2.47}, "in_r²SCAN+rVV10": {"each_atom's_nearest_in_the_slab_ang": ["Ag 2.71, Ag 2.72, Ag 2.72"], "heights_over_the_clean_slab's_highest_atom_but_H_ang": [2.08], "largest_move_of_a_slab_atom_but_H_ang": 0.07, "bader_charge_e": 0.22, "atoms'_Hirshfeld_moments_muB": [4.4], "moment_of_the_cell_muB": 4.7, "work_function_eV": 4.19}}, "free_atom's_unpaired_electrons": {"r²SCAN+rVV10": 5.0, "RPBE": 5.0, "PBEsol": 5.0}, "bulk_metal_cohesive_energy_eV": {"r²SCAN+rVV10": 7.96, "RPBE": 7.04, "PBEsol": 8.79}, "clean_slab_in_r²SCAN+rVV10": {"work_function_eV": 4.53}, "other_runs": "Those of the lone adatom, the clean slab and the other references are in this pair's record of two atoms, and each smaller cluster's in its own.", "run_times": ["search for a cluster's structures on the learned potential PET-MAD-S v1.6.0 (67 atoms): 350 s on 8 vCPUs (Intel Xeon).", "search for a cluster's structures on the learned potential PET-OMat-S v1.0.0 (67 atoms): 235 s on 8 vCPUs (AMD EPYC).", "r²SCAN+rVV10 points of a first look at a cluster (first steps chosen on PET-MAD-S v1.6.0, corrected to them), in the DFT code, 4 runs (67 atoms): 20 to 36 s each on one H100.", "r²SCAN+rVV10 points of a first look at a cluster (first steps chosen on PET-OMat-S v1.0.0, corrected to them), in the DFT code, 3 runs (67 atoms): 18 to 29 s each on one H100.", "r²SCAN+rVV10 points that relax a cluster, with the search for lower states (first steps chosen on PET-OMat-S v1.0.0, corrected to them), in the DFT code (67 atoms): 46 s on one H100.", "r²SCAN+rVV10 points that relax a cluster, with the search for lower states (first steps chosen on PET-MAD-S v1.6.0, corrected to them), in the DFT code (67 atoms): 119 s on one H100.", "RPBE points that relax a cluster, with the search for lower states (first steps chosen on PET-OMat-S v1.0.0, corrected to them), in the DFT code (67 atoms): 39 s on one H100.", "PBEsol points that relax a cluster, with the search for lower states (first steps chosen on PET-OMat-S v1.0.0, corrected to them), in the DFT code (67 atoms): 36 s on one H100.", "r²SCAN+rVV10 single points of a cluster lifted off its slab, with the search for lower states, in the DFT code (3 atoms): 17 s on one H100."]}